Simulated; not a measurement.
{"material": "amorphous Si₉₃Mg₇ oxynitride with 24% N", "family": "silicate, aluminate and oxynitride glasses", "design": {"Al": 0, "Mg": 7, "Sr": 0, "La": 0, "Y": 0, "Sc": 0, "Ta": 0, "Ti": 0, "nitrogen": 24}, "nominal_atomic_percent": {"Si": 34.15, "Mg": 2.57, "O": 48.09, "N": 15.19}, "method": "One small cell of this glass, which a learned potential quenched from the melt. r²SCAN in the DFT code relaxed the atoms without spin, in a cell whose volume the potential had set, and HSE06 was run on the result. A gap lies between a cell's highest filled and lowest empty levels at Γ, so tail and defect states count. The formation energy is from the elements' crystals and O₂ and N₂ molecules, with no correction. The quench is many orders of magnitude faster than any real melt's, and the glass has no hydrogen or pores, so a deposited film may be denser or lighter. This composition may crystallise, unmix or lose nitrogen when it is really melted.", "check_against_measurements": "None of these values has been checked against measurements.", "atoms_in_the_cell": {"Mg": 2, "N": 12, "O": 38, "Si": 27}, "shows_crystalline_order": false, "formation_energy_ev_per_atom": -2.385, "r2scan_gap_ev": 4.293, "hse06_gap_ev": 5.243, "relaxation": {"converged": true, "steps": 9, "energy_change_ev": -0.09, "largest_force_left_ev_per_angstrom": 0.02}, "structure_from_the_learned_potential": {"cubic_cell_side_angstrom": 10.141, "positions_angstrom": {"Mg": [[10.028, 3.379, 1.974], [5.513, 1.491, 2.015]], "N": [[0.516, 2.339, 8.315], [7.093, 0.149, 1.999], [5.867, 2.487, 3.735], [2.138, 5.879, 4.851], [1.9, 7.268, 9.87], [3.121, 8.648, 4.904], [7.243, 5.015, 4.492], [2.865, 3.668, 9.1], [4.4, 5.685, 0.295], [1.886, 9.766, 0.909], [6.553, 10.118, 4.984], [3.965, 1.104, 5.287]], "O": [[3.925, 5.303, 2.903], [8.736, 9.423, 9.96], [5.426, 3.742, 8.653], [9.798, 0.917, 1.839], [0.43, 3.915, 3.979], [4.748, 5.366, 5.363], [0.749, 5.325, 8.417], [0.188, 8.011, 1.963], [9.928, 10.106, 7.545], [1.902, 1.148, 3.329], [1.738, 2.309, 1.088], [4.202, 8.544, 10.005], [1.263, 1.566, 5.714], [2.427, 0.099, 7.324], [0.458, 7.963, 4.621], [9.346, 6.053, 3.171], [2.985, 3.402, 4.396], [8.216, 8.408, 3.584], [3.851, 6.218, 8.204], [9.637, 5.209, 5.694], [6.164, 2.411, 6.463], [8.418, 3.536, 3.073], [4.127, 10.029, 2.199], [4.926, 9.291, 6.949], [9.644, 7.639, 8.425], [1.738, 3.948, 6.59], [8.048, 3.204, 8.122], [9.693, 3.794, 0.153], [6.709, 5.112, 7.044], [6.481, 7.416, 5.814], [3.873, 1.141, 10.071], [8.22, 1.684, 10.091], [1.665, 7.468, 6.996], [7.53, 9.102, 7.525], [6.259, 4.501, 1.976], [4.232, 3.173, 1.283], [2.86, 7.792, 2.32], [5.495, 8.314, 3.313]], "Si": [[3.897, 8.667, 3.284], [1.009, 4.677, 5.335], [0.959, 6.932, 8.394], [6.303, 5.81, 5.643], [8.933, 9.098, 8.364], [6.613, 3.573, 7.528], [3.579, 9.82, 6.185], [6.421, 8.972, 6.325], [1.01, 1.002, 7.245], [1.607, 8.098, 1.232], [5.683, 1.549, 5.122], [3.114, 2.581, 0.232], [2.53, 1.854, 4.683], [4.713, 4.737, 1.639], [3.614, 7.031, 9.671], [8.406, 0.42, 0.968], [1.287, 0.899, 1.854], [1.854, 7.488, 5.36], [8.965, 4.814, 4.184], [9.601, 7.622, 3.376], [6.872, 9.324, 3.402], [3.508, 4.969, 4.418], [3.566, 9.84, 0.623], [9.146, 2.747, 9.234], [1.394, 3.847, 8.186], [6.814, 3.803, 3.363], [4.208, 4.769, 8.955]]}}, "structure_relaxed_by_dft": {"cubic_cell_side_angstrom": 10.141, "positions_angstrom": {"Mg": [[10.038, 3.476, 1.987], [5.521, 1.496, 2.01]], "N": [[0.515, 2.33, 8.316], [7.104, 0.157, 2.013], [5.878, 2.481, 3.738], [2.144, 5.874, 4.859], [1.902, 7.253, 9.876], [3.117, 8.653, 4.91], [7.229, 5.044, 4.474], [2.86, 3.683, 9.09], [4.402, 5.677, 0.301], [1.882, 9.766, 0.886], [6.557, 10.107, 4.993], [3.973, 1.099, 5.289]], "O": [[3.946, 5.285, 2.92], [8.751, 9.447, 9.952], [5.427, 3.754, 8.634], [9.8, 0.892, 1.838], [0.435, 3.916, 3.958], [4.748, 5.332, 5.396], [0.762, 5.323, 8.401], [0.182, 8.02, 1.959], [9.925, 10.092, 7.532], [1.912, 1.149, 3.318], [1.737, 2.296, 1.073], [4.205, 8.542, 10.012], [1.264, 1.55, 5.71], [2.424, 0.088, 7.332], [0.459, 7.955, 4.605], [9.369, 6.033, 3.151], [2.982, 3.397, 4.41], [8.203, 8.375, 3.582], [3.835, 6.22, 8.218], [9.629, 5.212, 5.675], [6.183, 2.418, 6.46], [8.423, 3.545, 3.091], [4.119, 10.045, 2.197], [4.923, 9.297, 6.967], [9.636, 7.633, 8.445], [1.718, 3.937, 6.574], [8.068, 3.211, 8.131], [9.706, 3.812, 0.159], [6.729, 5.114, 7.044], [6.442, 7.415, 5.828], [3.887, 1.14, 10.064], [8.204, 1.715, 10.124], [1.631, 7.471, 6.986], [7.525, 9.095, 7.536], [6.277, 4.457, 1.952], [4.218, 3.18, 1.266], [2.858, 7.801, 2.317], [5.485, 8.335, 3.309]], "Si": [[3.891, 8.684, 3.284], [0.995, 4.675, 5.318], [0.944, 6.926, 8.394], [6.301, 5.806, 5.654], [8.931, 9.093, 8.366], [6.634, 3.574, 7.525], [3.582, 9.824, 6.196], [6.416, 8.966, 6.337], [0.995, 0.995, 7.243], [1.6, 8.105, 1.226], [5.702, 1.549, 5.126], [3.103, 2.578, 0.214], [2.53, 1.846, 4.688], [4.729, 4.736, 1.645], [3.617, 7.025, 9.686], [8.401, 0.43, 0.965], [1.275, 0.896, 1.846], [1.848, 7.489, 5.35], [8.95, 4.817, 4.179], [9.6, 7.606, 3.368], [6.883, 9.326, 3.407], [3.514, 4.958, 4.437], [3.568, 9.844, 0.621], [9.149, 2.757, 9.26], [1.388, 3.84, 8.167], [6.815, 3.808, 3.369], [4.221, 4.775, 8.957]]}}, "run_times": ["a learned potential's quench at 7 K/ps in LAMMPS, 4 melts to a run, 4 runs (397 to 403 atoms): 3,642 to 3,719 s each on 4 vCPUs (AMD EPYC).", "a learned potential's quench of 6 small cells in LAMMPS (79 atoms): 256 s on 4 vCPUs (AMD EPYC).", "r²SCAN relaxation, 6 runs (79 atoms): 18 to 64 s each on 16 vCPUs (AMD EPYC, Intel Xeon).", "r²SCAN single point, 6 runs (79 atoms): 6 to 10 s each on 16 vCPUs (AMD EPYC).", "HSE06 single point, 6 runs (79 atoms): 22 to 113 s each on 16 vCPUs (AMD EPYC, Intel Xeon)."]}